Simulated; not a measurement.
{"formula": "Ca2PdPt3", "space_group": "R-3m", "property": "Bader charges", "method": {"name": "r²SCAN, with Bader's analysis of the density", "program": "our DFT code", "known_error": "In our tests on over 100 crystals, our DFT code's and VASP's mean charges of an element differed by 0.01 e in the median, and by about 0.3 e at most, in perchlorates, where our DFT code's match a calculation with all the electrons."}, "notes": ["A Bader charge is not an oxidation state: in a salt it's usually smaller, and in an alloy it also counts how the atoms share the space.", "Our own script averages the atoms' charges, and gives any maximum of the density on a bond between two like atoms of a non-metal or metalloid to those atoms.", "Electrons between the atoms, as in an electride, count as an atom's unless the density has a maximum there.", "The values leave out spin–orbit coupling."], "values": {"mean_charges_e": {"Ca": 1.41, "Pd": -0.43, "Pt": -0.8}, "mean_basin_volumes_Å3": {"Ca": 13.0, "Pd": 19.3, "Pt": 22.3}}, "structure": {"cell": {"a": 5.411, "c": 13.259}, "sites": [["Ca", "6c", 0, 0, 0.3757], ["Pd", "3a", 0, 0, 0], ["Pt", "9d", 0.5, 0, 0.5]], "relaxed_in": "r²SCAN", "starting_structure": "a guess, made by putting other elements into another crystal's structure, and relaxing or resizing it with learned potentials"}, "ground_state": {"method": "r²SCAN", "program": "our DFT code", "energy_above_hull_meV_per_atom": 0, "magnetic_order": "none"}, "run_times": {"this_property": ["Our DFT code, r²SCAN single point with Bader charges (6 atoms, 9×9×9 k-mesh): 15 s on 4 vCPUs (AMD EPYC)."]}}